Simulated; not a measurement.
{"material": "R-3m PdCoO₂(01-12) on Pmn2₁ Cu₂HgSiSe₄(010)", "family": "metals on semiconductors and insulators", "design": {"substrate": "Cu2HgSiSe4", "film": "PdCoO2", "fit": 1}, "method": "One abrupt interface between two stoichiometric slabs in vacuum, at 0 K, with the film strained to the substrate. Indices are on the axes of each space group's standard setting. Each crystal was relaxed beforehand in r²SCAN+rVV10 in VASP. The learned potential PET-MAD ranked its faces and endings, and with D3 chose the arrangement, and but for magnetic metals and some other magnets set the film's thinning and inner displacements and each slab's far face, which DFT holds as they are. r²SCAN+rVV10 in our DFT code (PAW, 480 eV, dipole correction) relaxed up to 6 Å on each side of the interface, and the same atoms of each slab alone, for up to three pairs of endings. The values are those of the pair with the highest work of separation less the cost of its two cuts, which is the potential's less what the bare slabs gain in DFT. Band edges are those of the unstrained bulk crystals in HSE06, plus any spin–orbit shift from r²SCAN in VASP, lined up by the atoms' potentials in each slab's middle, and followed to the interface along any field there.", "check_against_measurements": {"summary": "The barriers were compared with published measurements on 249 pairs, whatever face was measured and with a pair's two barriers related by its measured gap, and were 0.45 eV off for electrons and 0.53 for holes (root mean square), with the largest misses on wide gaps. Their differences between two substrates under one metal beat predicting none, though for electrons only narrowly without the gaps of over 5 eV, but those between two metals on one substrate didn't: they were 0.44 eV off against 0.38, though 70% of those measured at 0.2 eV or more had the right sign. The works were compared with those of 62 pairs, mostly from liquid drops on ceramics or glass and then raised by 28% (the median by which the solid metals' calculated surface energies exceed their liquids' measured surface tensions), and were 0.76 J/m² too high on average, most of all on nitrides, SiC and diamond, and their differences were worse than predicting none (1.04 against 0.54 J/m²). The dipole is unchecked. Where two metals' barriers were calculated to differ by 0.65 eV or more, the measured difference was typically a third of that, so a ranking of metals is the calculation's, and may not hold in real contacts. The 25 electron barriers that were calculated at 0.6 eV or less, with 1.5 eV or more for holes, were 0.5 eV too low on average. About a fifth of the library was added after this comparison: most of its magnets, ordered alloys and semimetals, every crystal of over 24 atoms, and those with Pr, Nd or a noble gas. Eleven electron barriers with those metals, seven of them Cr's, were then 0.77 eV off, or 0.43 without Cr on BN, which was 2.2 eV too low. Three more were stopped unfinished.", "properties": {"electron barrier": {"bar": "missed, with an error in a change of substrate of 0.63 eV, against a bar of 0.40 and 1.31 for predicting no change", "least_change_taken_as_resolved": "0.65 eV"}, "hole barrier": {"bar": "missed, with an error in a change of substrate of 0.80 eV, against a bar of 0.40 and 1.71 for predicting no change", "least_change_taken_as_resolved": "0.8 eV"}}, "failed": {"a barrier's change between two metals on one substrate": "an error of 0.44 eV, against a bar of 0.40 and 0.38 for predicting no change", "work of separation": "an error in a change of 1.04 J/m², against a bar of 0.45 and 0.54 for predicting no change"}}, "warnings": ["Spin–orbit coupling may close or invert Cu₂HgSiSe₄'s gap, which these edges don't allow for, so they may be out by a few tenths of an eV.", "Nothing tests how far the two crystals would react in time, or whether this interface could be grown. Other faces, endings or oxygen contents can give very different values."], "caution": "Some of these results are doubtful; see the notes after them.", "substrate": {"formula": "Cu2HgSiSe4", "space_group": "Pmn2_1", "lattice_lengths_A": [8.003, 6.772, 6.574], "face": "(010)", "cells_in_the_ending": 1, "outer_planes_before_relaxing": "Cu₂Se₂, SiSe at 1.0 Å, HgSe at 1.3 Å", "on_the_relaxed_bare_face": "each element's outermost atom lies at a depth of 0.0 Å for Se, 0.9 Å for Cu, 1.1 Å for Si and 1.3 Å for Hg", "hse06_gap_eV": 1.04, "r2scan_rvv10_gap_without_spin_orbit_coupling_eV": 0.31, "spin_orbit_coupling_included": true, "bare_ionisation_energy_eV": 5.54, "bare_electron_affinity_eV": 4.5}, "film": {"formula": "PdCoO2", "space_group": "R-3m", "lattice_lengths_A": [2.817, 2.817, 17.74], "face": "(01-12)", "cells_in_the_ending": 1, "outer_planes_before_relaxing": "O, PdCo at 0.5 Å, O at 1.1 Å, O at 2.4 Å", "on_the_relaxed_bare_face": "each element's outermost atom lies at a depth of 0.0 Å for O, 0.5 Å for Co and 0.6 Å for Pd", "note": "The lattice lengths are the unstrained crystal's, and the bare levels the strained film's.", "bare_work_function_eV": 5.01}, "fit": "6 cells of PdCoO₂(01-12) on 2 of Cu₂HgSiSe₄(010), with [20-2-1] along [001], in 105.2 Å² and 248 atoms; the film is strained by +4.3% and −2.7% in the plane and −0.5% along its normal", "values": {"electron_barrier_eV": 0.24, "hole_barrier_eV": 0.8, "work_of_separation_J_per_m2": 0.69, "shortest_distance_across_A": 2.0, "interface_dipole_eV": 0.28}, "standard_errors": {"electron_barrier_eV": 0.2, "hole_barrier_eV": 0.2, "interface_dipole_eV": 0.2}, "definitions": {"electron_barrier_eV": "The substrate's conduction edge less the Fermi level.", "hole_barrier_eV": "The Fermi level less the substrate's valence edge.", "work_of_separation_J_per_m2": "The energy to part the interface into two relaxed slabs, with the film still strained.", "shortest_distance_across_A": "The shortest distance between an atom of the substrate and one of the film.", "interface_dipole_eV": "How far joining raises the film's levels against the substrate's, from where a common vacuum level puts them.", "standard_errors": "Rough allowances for tied endings, a field in a slab, charge in r²SCAN's bands or a semimetal's gap on the k-mesh. They aren't statistical, and leave out the method's own error."}, "search": ["the learned potential PET-MAD, with D3's dispersion, relaxed 32 placings, and has a work of separation of 0.67 J/m² for this one", "Cu₂HgSiSe₄ ends, before relaxing and in one cell of its face, in Cu₂Se₂, SiSe at 1.0 Å, HgSe at 1.3 Å", "PdCoO₂ ends, before relaxing and in one cell of its face, in O, PdCo at 0.5 Å, O at 1.1 Å, O at 2.4 Å"], "other_endings": [], "bonding": "shortest distance across 2.00 Å (O–Cu, the film's atom first); contacts within 1.17 times their covalent radii and 0.7 Å of both atoms' shortest: O–Cu 1.0 per nm² at 2.00 Å, Co–Se 1.9 per nm² at 2.43–2.44 Å, Pd–Cu 2.9 per nm² at 2.52–2.69 Å, Pd–Se 1.9 per nm² at 2.61–2.66 Å, Co–Cu 1.0 per nm² at 2.97 Å", "structure": {"cell_A": [[6.574, 0.0, 0.0], [0.0, 16.005, 0.0], [0.0, 0.0, 50.4]], "symbols": "Se Se Cu Cu Se Si Hg Se Se Hg Si Se Cu Cu Se Se Se Se Cu Cu Se Si Hg Se Se Hg Si Se Cu Cu Se Se Se Se Cu Cu Se Si Hg Se Se Hg Si Se Cu Cu Se Se Se Se Cu Cu Se Si Hg Se Se Hg Si Se Cu Cu Se Se Se Se Cu Cu Se Si Hg Se Se Hg Si Se Cu Cu Se Se Se Se Cu Cu Se Si Hg Se Se Hg Si Se Cu Cu Se Se Se Se Cu Cu Se Si Hg Se Se Hg Si Se Cu Cu Se Se Se Se Cu Cu Se Si Hg Se Se Hg Si Se Cu Cu Se Se O Co Pd O O Co Pd O O Co Pd O O Co Pd O O Co Pd O O Co Pd O O Co Pd O O Co Pd O O Co Pd O O Co Pd O O Co Pd O O Co Pd O O Co Pd O O Co Pd O O Co Pd O O Co Pd O O Co Pd O O Co Pd O O Co Pd O O Co Pd O O Co Pd O O Co Pd O O Co Pd O O Co Pd O O Co Pd O O Co Pd O O Co Pd O O Co Pd O O Co Pd O O Co Pd O", "substrate_atoms": 128, "positions_from_the_learned_potential_A": [[0.91, 2.2, 6.66], [0.91, 5.8, 6.66], [3.06, 2.07, 7.53], [3.06, 5.92, 7.53], [4.38, 4.0, 7.39], [0.09, 4.0, 7.8], [0.13, 0.01, 7.95], [3.99, 16.0, 8.09], [0.62, 4.0, 10.05], [3.29, 4.0, 9.92], [3.33, 16.0, 10.28], [1.05, 16.01, 10.48], [0.01, 2.01, 11.22], [0.01, 5.99, 11.22], [4.2, 1.81, 11.35], [4.2, 6.19, 11.35], [0.91, 2.19, 13.47], [0.91, 5.82, 13.47], [3.29, 1.99, 13.6], [3.29, 6.01, 13.6], [4.33, 4.0, 14.37], [0.05, 4.0, 14.59], [6.56, 0.0, 14.77], [3.91, 0.0, 14.78], [0.62, 4.0, 16.81], [3.28, 4.0, 16.82], [3.34, 0.0, 17.01], [1.05, 0.0, 17.22], [0.01, 2.01, 17.99], [0.01, 5.99, 17.99], [4.2, 1.81, 18.13], [4.2, 6.19, 18.13], [0.91, 2.19, 20.24], [0.91, 5.82, 20.24], [3.29, 1.99, 20.37], [3.29, 6.01, 20.37], [4.33, 4.0, 21.14], [0.05, 4.0, 21.36], [6.56, 0.0, 21.54], [3.91, 0.0, 21.55], [0.62, 4.0, 23.59], [3.28, 4.0, 23.6], [3.34, 0.0, 23.78], [1.05, 0.0, 24.0], [0.01, 2.01, 24.77], [0.01, 5.99, 24.77], [4.2, 1.81, 24.9], [4.2, 6.19, 24.9], [0.91, 2.19, 27.01], [0.91, 5.82, 27.01], [3.28, 1.98, 27.11], [3.27, 5.98, 27.09], [4.35, 3.99, 27.81], [0.05, 3.99, 28.07], [0.1, 16.0, 28.42], [4.0, 0.05, 28.28], [0.64, 3.85, 30.27], [3.24, 4.03, 30.21], [3.56, 0.19, 30.52], [1.29, 15.88, 30.79], [0.14, 1.85, 31.45], [6.53, 5.7, 31.55], [4.33, 2.04, 31.63], [4.18, 6.16, 31.52], [0.91, 10.21, 6.66], [0.91, 13.81, 6.66], [3.06, 10.08, 7.53], [3.06, 13.92, 7.53], [4.38, 12.0, 7.39], [0.09, 12.01, 7.8], [0.13, 8.01, 7.95], [3.99, 8.0, 8.09], [0.62, 12.01, 10.05], [3.29, 12.0, 9.92], [3.33, 8.0, 10.28], [1.05, 8.0, 10.48], [0.01, 10.01, 11.22], [0.01, 14.0, 11.22], [4.2, 9.82, 11.35], [4.2, 14.19, 11.35], [0.91, 10.19, 13.47], [0.91, 13.82, 13.47], [3.29, 10.0, 13.6], [3.29, 14.01, 13.6], [4.33, 12.0, 14.37], [0.05, 12.0, 14.59], [6.56, 8.0, 14.77], [3.91, 8.0, 14.78], [0.62, 12.0, 16.81], [3.28, 12.0, 16.82], [3.34, 8.0, 17.01], [1.05, 8.0, 17.22], [0.01, 10.01, 17.99], [0.01, 14.0, 17.99], [4.2, 9.82, 18.13], [4.2, 14.19, 18.13], [0.91, 10.19, 20.24], [0.91, 13.82, 20.24], [3.29, 10.0, 20.37], [3.29, 14.01, 20.37], [4.33, 12.0, 21.14], [0.05, 12.0, 21.36], [6.56, 8.0, 21.54], [3.91, 8.0, 21.55], [0.62, 12.0, 23.59], [3.28, 12.0, 23.6], [3.34, 8.0, 23.78], [1.05, 8.0, 24.0], [0.01, 10.01, 24.77], [0.01, 14.0, 24.77], [4.2, 9.82, 24.9], [4.2, 14.19, 24.9], [0.91, 10.19, 27.01], [0.91, 13.82, 27.01], [3.3, 10.11, 27.14], [3.32, 13.98, 27.17], [4.32, 12.03, 28.13], [0.04, 12.02, 28.15], [6.51, 8.03, 28.32], [3.85, 7.99, 28.18], [0.71, 11.8, 30.39], [3.39, 12.51, 30.8], [3.24, 7.91, 30.37], [1.0, 7.75, 30.81], [6.27, 9.71, 30.93], [1.05, 13.68, 31.81], [3.96, 9.78, 31.38], [4.89, 14.62, 31.44], [0.7, 1.81, 43.74], [0.29, 0.08, 43.21], [2.37, 2.67, 43.18], [5.21, 0.94, 42.78], [0.64, 0.21, 41.42], [5.63, 1.11, 40.92], [2.35, 1.11, 40.89], [5.15, 15.34, 40.39], [6.09, 1.29, 39.09], [5.6, 15.53, 38.57], [1.22, 2.19, 38.57], [4.02, 0.42, 38.04], [6.05, 15.72, 36.75], [4.47, 0.6, 36.2], [1.19, 0.6, 36.24], [2.89, 1.49, 35.67], [4.91, 0.75, 34.37], [3.31, 1.65, 33.83], [0.08, 1.68, 33.98], [1.73, 2.58, 33.34], [6.17, 4.48, 43.74], [5.77, 2.74, 43.21], [1.27, 5.34, 43.18], [4.12, 3.6, 42.78], [6.12, 2.88, 41.42], [4.54, 3.78, 40.92], [1.25, 3.78, 40.89], [4.06, 2.0, 40.39], [4.99, 3.96, 39.09], [4.51, 2.19, 38.57], [0.13, 4.85, 38.57], [2.93, 3.08, 38.05], [4.95, 2.37, 36.75], [3.37, 3.26, 36.21], [0.09, 3.27, 36.26], [1.79, 4.16, 35.72], [3.79, 3.44, 34.38], [2.17, 4.3, 33.91], [5.53, 4.33, 33.95], [0.63, 5.25, 33.37], [5.08, 7.14, 43.74], [4.68, 5.41, 43.21], [0.17, 8.01, 43.18], [3.02, 6.27, 42.78], [5.02, 5.55, 41.42], [3.44, 6.44, 40.92], [0.16, 6.45, 40.89], [2.96, 4.67, 40.39], [3.9, 6.63, 39.09], [3.41, 4.86, 38.57], [5.6, 7.52, 38.57], [1.83, 5.75, 38.05], [3.86, 5.04, 36.75], [2.28, 5.93, 36.22], [5.56, 5.94, 36.25], [0.7, 6.83, 35.72], [2.69, 6.1, 34.39], [1.07, 7.0, 33.92], [4.43, 7.04, 33.97], [6.11, 7.94, 33.46], [3.98, 9.81, 43.74], [3.58, 8.08, 43.21], [5.65, 10.67, 43.18], [1.93, 8.94, 42.78], [3.93, 8.22, 41.42], [2.35, 9.11, 40.92], [5.64, 9.11, 40.89], [1.87, 7.34, 40.39], [2.8, 9.3, 39.09], [2.32, 7.52, 38.57], [4.51, 10.19, 38.57], [0.74, 8.42, 38.05], [2.77, 7.7, 36.75], [1.2, 8.6, 36.23], [4.47, 8.59, 36.24], [6.19, 9.5, 35.76], [1.64, 8.78, 34.37], [6.57, 9.66, 33.97], [3.38, 9.74, 33.93], [5.09, 10.63, 33.51], [2.89, 12.48, 43.74], [2.49, 10.75, 43.21], [4.56, 13.34, 43.18], [0.83, 11.61, 42.78], [2.83, 10.88, 41.42], [1.25, 11.78, 40.92], [4.54, 11.78, 40.89], [0.77, 10.01, 40.39], [1.71, 11.96, 39.09], [1.22, 10.19, 38.57], [3.41, 12.86, 38.57], [6.22, 11.09, 38.06], [1.68, 10.37, 36.75], [0.1, 11.28, 36.25], [3.38, 11.26, 36.25], [5.09, 12.17, 35.78], [0.54, 11.46, 34.41], [5.48, 12.33, 34.01], [2.23, 12.38, 33.95], [3.93, 13.16, 33.5], [1.79, 15.15, 43.74], [1.39, 13.41, 43.21], [3.46, 0.0, 43.18], [6.31, 14.27, 42.78], [1.74, 13.55, 41.42], [0.16, 14.45, 40.92], [3.45, 14.45, 40.89], [6.25, 12.68, 40.39], [0.61, 14.63, 39.09], [0.13, 12.86, 38.57], [2.32, 15.53, 38.57], [5.12, 13.76, 38.06], [0.58, 13.05, 36.76], [5.57, 13.96, 36.23], [2.29, 13.95, 36.26], [3.99, 14.84, 35.69], [6.01, 14.13, 34.4], [4.38, 14.95, 33.83], [1.17, 15.03, 33.95], [2.84, 15.89, 33.37]], "relaxed_positions_A": [[0.91, 2.2, 6.66], [0.91, 5.8, 6.66], [3.06, 2.07, 7.53], [3.06, 5.92, 7.53], [4.38, 4.0, 7.39], [0.09, 4.0, 7.8], [0.13, 0.01, 7.95], [3.99, 16.0, 8.09], [0.62, 4.0, 10.05], [3.29, 4.0, 9.92], [3.33, 16.0, 10.28], [1.05, 16.01, 10.48], [0.01, 2.01, 11.22], [0.01, 5.99, 11.22], [4.2, 1.81, 11.35], [4.2, 6.19, 11.35], [0.91, 2.19, 13.47], [0.91, 5.82, 13.47], [3.29, 1.99, 13.6], [3.29, 6.01, 13.6], [4.33, 4.0, 14.37], [0.05, 4.0, 14.59], [6.56, 0.0, 14.77], [3.91, 0.0, 14.78], [0.62, 4.0, 16.81], [3.28, 4.0, 16.82], [3.34, 0.0, 17.01], [1.05, 0.0, 17.22], [0.01, 2.01, 17.99], [0.01, 5.99, 17.99], [4.2, 1.81, 18.13], [4.2, 6.19, 18.13], [0.91, 2.19, 20.24], [0.91, 5.82, 20.24], [3.29, 1.99, 20.37], [3.29, 6.01, 20.37], [4.33, 4.0, 21.14], [0.05, 4.0, 21.36], [6.56, 0.0, 21.54], [3.91, 0.0, 21.55], [0.62, 4.0, 23.59], [3.28, 4.0, 23.6], [3.34, 0.0, 23.78], [1.05, 0.0, 24.0], [0.01, 2.01, 24.77], [0.01, 5.99, 24.77], [4.2, 1.81, 24.9], [4.2, 6.19, 24.9], [0.91, 2.19, 27.01], [0.91, 5.82, 27.01], [3.28, 1.99, 27.11], [3.27, 5.97, 27.09], [4.34, 3.99, 27.85], [0.05, 3.99, 28.09], [0.07, 16.01, 28.4], [3.98, 0.05, 28.27], [0.65, 3.85, 30.29], [3.25, 4.08, 30.27], [3.52, 0.21, 30.52], [1.26, 15.85, 30.79], [0.12, 1.82, 31.43], [6.57, 5.73, 31.56], [4.31, 2.05, 31.64], [4.2, 6.2, 31.55], [0.91, 10.21, 6.66], [0.91, 13.81, 6.66], [3.06, 10.08, 7.53], [3.06, 13.92, 7.53], [4.38, 12.0, 7.39], [0.09, 12.01, 7.8], [0.13, 8.01, 7.95], [3.99, 8.0, 8.09], [0.62, 12.01, 10.05], [3.29, 12.0, 9.92], [3.33, 8.0, 10.28], [1.05, 8.0, 10.48], [0.01, 10.01, 11.22], [0.01, 14.0, 11.22], [4.2, 9.82, 11.35], [4.2, 14.19, 11.35], [0.91, 10.19, 13.47], [0.91, 13.82, 13.47], [3.29, 10.0, 13.6], [3.29, 14.01, 13.6], [4.33, 12.0, 14.37], [0.05, 12.0, 14.59], [6.56, 8.0, 14.77], [3.91, 8.0, 14.78], [0.62, 12.0, 16.81], [3.28, 12.0, 16.82], [3.34, 8.0, 17.01], [1.05, 8.0, 17.22], [0.01, 10.01, 17.99], [0.01, 14.0, 17.99], [4.2, 9.82, 18.13], [4.2, 14.19, 18.13], [0.91, 10.19, 20.24], [0.91, 13.82, 20.24], [3.29, 10.0, 20.37], [3.29, 14.01, 20.37], [4.33, 12.0, 21.14], [0.05, 12.0, 21.36], [6.56, 8.0, 21.54], [3.91, 8.0, 21.55], [0.62, 12.0, 23.59], [3.28, 12.0, 23.6], [3.34, 8.0, 23.78], [1.05, 8.0, 24.0], [0.01, 10.01, 24.77], [0.01, 14.0, 24.77], [4.2, 9.82, 24.9], [4.2, 14.19, 24.9], [0.91, 10.19, 27.01], [0.91, 13.82, 27.01], [3.31, 10.11, 27.14], [3.31, 13.98, 27.16], [4.3, 12.04, 28.13], [0.03, 12.02, 28.16], [6.53, 8.03, 28.31], [3.87, 7.99, 28.15], [0.69, 11.81, 30.39], [3.37, 12.54, 30.81], [3.26, 7.93, 30.34], [1.0, 7.78, 30.8], [6.27, 9.73, 31.03], [1.09, 13.63, 31.88], [3.93, 9.81, 31.35], [4.88, 14.66, 31.45], [0.7, 1.81, 43.75], [0.3, 0.07, 43.22], [2.37, 2.67, 43.18], [5.22, 0.93, 42.78], [0.65, 0.21, 41.42], [5.64, 1.11, 40.93], [2.36, 1.11, 40.9], [5.16, 15.34, 40.4], [6.1, 1.29, 39.1], [5.61, 15.52, 38.58], [1.23, 2.19, 38.58], [4.03, 0.41, 38.05], [6.06, 15.71, 36.76], [4.48, 0.59, 36.21], [1.2, 0.6, 36.25], [2.89, 1.48, 35.69], [4.92, 0.75, 34.38], [3.32, 1.65, 33.84], [0.09, 1.69, 33.98], [1.75, 2.59, 33.35], [6.18, 4.48, 43.75], [5.78, 2.74, 43.22], [1.28, 5.34, 43.18], [4.13, 3.6, 42.78], [6.13, 2.88, 41.42], [4.55, 3.77, 40.93], [1.26, 3.78, 40.9], [4.07, 2.0, 40.4], [5.0, 3.96, 39.1], [4.52, 2.19, 38.58], [0.13, 4.85, 38.58], [2.93, 3.08, 38.06], [4.96, 2.37, 36.75], [3.38, 3.25, 36.22], [0.1, 3.26, 36.26], [1.8, 4.15, 35.72], [3.81, 3.44, 34.4], [2.19, 4.3, 33.92], [5.55, 4.34, 33.97], [0.65, 5.24, 33.39], [5.09, 7.14, 43.75], [4.69, 5.41, 43.22], [0.18, 8.01, 43.18], [3.03, 6.27, 42.78], [5.03, 5.55, 41.42], [3.45, 6.44, 40.93], [0.17, 6.44, 40.9], [2.97, 4.67, 40.4], [3.91, 6.63, 39.1], [3.42, 4.85, 38.58], [5.61, 7.52, 38.58], [1.84, 5.75, 38.06], [3.87, 5.03, 36.76], [2.28, 5.93, 36.23], [5.58, 5.94, 36.26], [0.71, 6.83, 35.73], [2.71, 6.11, 34.41], [1.09, 7.0, 33.93], [4.45, 7.04, 34.01], [6.13, 7.93, 33.48], [3.99, 9.81, 43.75], [3.59, 8.08, 43.22], [5.66, 10.67, 43.18], [1.94, 8.94, 42.78], [3.94, 8.21, 41.42], [2.36, 9.11, 40.93], [5.65, 9.11, 40.9], [1.87, 7.34, 40.4], [2.81, 9.29, 39.1], [2.33, 7.52, 38.58], [4.52, 10.19, 38.58], [0.75, 8.41, 38.06], [2.78, 7.7, 36.76], [1.21, 8.6, 36.24], [4.48, 8.6, 36.26], [6.2, 9.5, 35.76], [1.65, 8.78, 34.4], [6.59, 9.65, 33.98], [3.4, 9.74, 33.96], [5.11, 10.61, 33.52], [2.9, 12.48, 43.75], [2.49, 10.75, 43.22], [4.57, 13.34, 43.18], [0.84, 11.6, 42.78], [2.84, 10.88, 41.42], [1.26, 11.78, 40.93], [4.55, 11.78, 40.9], [0.78, 10.01, 40.4], [1.72, 11.96, 39.1], [1.23, 10.19, 38.58], [3.42, 12.86, 38.58], [6.22, 11.08, 38.07], [1.69, 10.37, 36.77], [0.11, 11.27, 36.26], [3.39, 11.26, 36.26], [5.11, 12.16, 35.78], [0.56, 11.44, 34.44], [5.5, 12.31, 34.01], [2.25, 12.37, 33.96], [3.97, 13.14, 33.48], [1.8, 15.15, 43.75], [1.4, 13.41, 43.22], [3.47, 0.0, 43.18], [6.32, 14.27, 42.78], [1.75, 13.55, 41.42], [0.16, 14.44, 40.93], [3.45, 14.45, 40.9], [6.26, 12.67, 40.4], [0.62, 14.63, 39.1], [0.13, 12.86, 38.58], [2.33, 15.52, 38.58], [5.13, 13.75, 38.07], [0.59, 13.05, 36.77], [5.58, 13.95, 36.24], [2.3, 13.94, 36.26], [4.0, 14.83, 35.7], [6.02, 14.12, 34.41], [4.4, 14.95, 33.82], [1.19, 15.04, 33.97], [2.85, 15.89, 33.35]], "largest_force_eV_per_A": 0.015}, "notes_on_the_results": {"known_limit": "Against measurements of liquid metals on crystals with a gap, this method's works of separation did worse than predicting no change. They are those of ideal, clean faces, and can be many times the measured ones, above all on diamond, SiC and nitrides. ", "warnings": ["The Fermi level has reached r²SCAN's own conduction band, whose carriers hold it back, so the barriers are less sure. The edges are read just behind the relaxed atoms.", "The crystals have begun to react or mix, and the values include that. These atoms have lost at least half of their shortest bonds to their own crystal, and are bonded to the other: 1 Se of Cu₂HgSiSe₄ (from Cu to Co)."]}, "run_times": ["structure search with the learned potential PET-MAD and D3 (248 atoms): 417 s on 16 vCPUs (AMD EPYC).", "r²SCAN+rVV10 potentials and edges of a bulk crystal in our DFT code (16 atoms): 11 s on 16 vCPUs (AMD EPYC).", "HSE06 band edges of a bulk crystal in our DFT code (16 atoms): 12 s on 16 vCPUs (AMD EPYC).", "r²SCAN+rVV10 relaxation of a slab in our DFT code, 3 runs (120 to 248 atoms): 194 to 3,321 s each on 16 vCPUs (AMD EPYC, Intel Xeon).", "r²SCAN+rVV10 single point of a slab in our DFT code (248 atoms): 784 s on 60 vCPUs (Intel Xeon).", "r²SCAN+rVV10 single point of a slab in our DFT code, 2 runs (120 to 128 atoms): 189 to 244 s each on 16 vCPUs (AMD EPYC)."]}